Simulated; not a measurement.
{"formula": "Zr3Ni7P4", "space_group": "C2/m", "property": "Bader charges", "method": {"name": "r²SCAN, with Bader's analysis of the density", "program": "our DFT code", "known_error": "In our tests on over 100 crystals, our DFT code's and VASP's mean charges of an element differed by 0.01 e in the median, and by about 0.3 e at most, in perchlorates, where our DFT code's match a calculation with all the electrons."}, "notes": ["Sites are numbered by element in the order of the structure's list, and are given only where an element's atoms differ by 0.05 e or more.", "A Bader charge is not an oxidation state: in a salt it's usually smaller, and in an alloy it also counts how the atoms share the space.", "Our own script averages the atoms' charges, and gives any maximum of the density on a bond between two like atoms of a non-metal or metalloid to those atoms.", "Electrons between the atoms, as in an electride, count as an atom's unless the density has a maximum there."], "structure": {"cell": {"a": 14, "b": 3.668, "c": 8.574, "beta": 125.61}, "sites": [["Zr", "2a", 0, 0, 0], ["Zr", "4i", 0.3201, 0, 0.3232], ["Ni", "2c", 0, 0, 0.5], ["Ni", "4i", 0.1664, 0, 0.4258], ["Ni", "4i", 0.3116, 0, 0.9786], ["Ni", "4i", 0.49, 0, 0.7094], ["P", "4i", 0.1095, 0, 0.8253], ["P", "4i", 0.3401, 0, 0.7384]], "relaxed_in": "r²SCAN", "starting_structure": "a guess, made by putting other elements into another crystal's structure, and relaxing or resizing it with learned potentials"}, "values": {"mean_charges_e": {"Zr": 1.72, "Ni": -0.17, "P": -0.99}, "charges_of_unlike_sites_e": {"Ni1": -0.33, "Ni2": -0.18, "Ni3": -0.1, "Ni4": -0.16, "P1": -0.89, "P2": -1.1}, "mean_basin_volumes_Å3": {"Zr": 12.5, "Ni": 11.4, "P": 15.4}}, "ground_state": {"method": "r²SCAN", "program": "our DFT code", "energy_above_hull_meV_per_atom": 0, "magnetic_order": "none"}, "run_times": {"this_property": ["Our DFT code, r²SCAN single point with Bader charges (14 atoms, 540 k-points): 19 s on 16 vCPUs (AMD EPYC)."]}}